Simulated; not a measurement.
{"film": "amorphous Sn–Zn oxide (Sn:Zn = 1:1)", "defect": "an oxygen vacancy", "series": "Oxygen vacancies in amorphous Sn–Zn oxide (Sn:Zn = 1:1), from site to site", "method": "Plane-wave PAW DFT in our DFT code, at the one k-point (¼, ¼, ¼) and at the film's own fixed lattice. r²SCAN found the structures, with the middle of a smooth cutoff at 330 eV in the searches and then at 540 eV. HSE06, DD-PBE0 and HISS are single points at those structures, at 510 eV. DD-PBE0 has 1/ε∞ = 0.263 of exact exchange, by the film's calculated ε∞, and HISS is a double range-separated hybrid. An even number of electrons was relaxed without spin, and then tested for a lower magnetic state in r²SCAN, but in the hybrids only at saddles with a narrow gap. \"HSE06, relaxed\" is no single point, but has each structure converged again in HSE06. At each charge DFT relaxed starting structures about the site, and for a full shell that stayed there a learned potential proposed more. The lowest form at the site was taken, which needn't be the lowest in the cell. Where hops were searched, it then settled, step by step, into any lower minimum that it reaches with its electrons kept, either over less than 0.2 eV or, if that minimum is no hop away, by a way no higher than its lowest hop. Values are for the settled form unless they say otherwise. A vacancy lies at that O site of the perfect film which is left over when all O are matched to those by the least movement, so it can move while trapped electrons stay on some of the same metals. An ionised one often settles at another site, and its main level then includes that move. Annealing, which wasn't done, would let an ionised one find lower sites and the glass close up further about it, and so raise its levels. Where no other start held two electrons, some moved metals or an O by 1 to 3 Å to make room for them, and how fast such a form arises is unknown. A hop moves an O or H by over 1.5 Å to another site, or changes what an H is bonded to. It keeps any trapped electrons at every minimum and saddle on its way, and in r²SCAN has a barrier back of at least 0.15 eV. Its barrier is r²SCAN's highest saddle over the start, with no zero-point energy or correction for images. Where it has several, those within 0.1 eV of that one were tested too, and some lower ones, as where its prefactor is large. Its rate adds the waiting time over any of them that lengthens the wait by a quarter or more in some method. An untested one may still be the slowest. A rate is along that one way, and counts no time in any minimum but the start. A hop's end may fall further. A single hop may be undone, so these aren't the activation energies of diffusion. Climbing-image nudged elastic bands (NEBs) ran towards the likeliest neighbouring minima. A saddle was sought at each hump, and any that converged was relaxed down both sides, until saddles, or NEBs with no hump, joined the two ends, or a few rounds had run. The lowest hops found are given, with each sort of end in turn. Rates are from harmonic transition-state theory with quantum modes and no thermal expansion, times Skodje and Truhlar's tunnelling factor for a parabolic barrier. A prefactor is one saddle's rate divided by exp(−barrier/kT), so it includes the zero-point energy, which the barrier leaves out. Every method's rate has r²SCAN's prefactor, in which any other mode within 15 cm⁻¹ of zero counts as 15. The modes are the whole cell's, at the lower cutoff. Structures and charges are r²SCAN's. A metal counts as bonded to O and to H within 2.6 and 2.35 Å for Sn and 2.5 and 2.25 Å for Zn. A bond to O is broken or made if it passes that by 0.15 Å on both sides. Coordinates are in Å from the O, the vacant site, the H or the middle of two H.", "film's_making": "The film is modelled by 6 cubic and periodic cells of 155 atoms, with no surface and no hydrogen of their own. They're fully oxidised (Sn at +4, Zn at +2), so no cation dopes them, and they have no carriers. A learned potential cooled each from a melt, at 30 K/ps from 1,900 to 700 K, at no pressure. Its cations began mixed at random, and cells so small can't show whether they would separate. r²SCAN relaxed the cells to zero pressure, though a cube keeps a shear stress, mostly of 1 to 2 GPa, and aged them: it put a vacancy (neutral, and +2) or a proton at each O, or a hydride beside each metal atom, relaxed, undid that and relaxed again, and kept forms that were over 0.04 eV lower with no O–O or metal–metal bond. A wider search can still find lower ones. A sputtered or ALD film isn't made so, and its structure may differ.", "known_errors": "A random sample of defects was repeated, across some tens of amorphous oxides of In or Sn with various other cations. At the same structures, 55 r²SCAN barriers differed in VASP by 0.04 eV (root mean square; 5% of their mean). Against the RPA at the same structures, 227 barriers differed by 14% of their mean in r²SCAN, 8% in HSE06, 7% in DD-PBE0 and 18% in HISS (root mean squares). On average r²SCAN's were 7% lower, and HISS's 7% higher. The following tests are of the same methods in amorphous In–Ga–Zn oxides, and not in this film. At 34 sites r²SCAN's search was repeated with twice the effort and another seed. Of their 50 lowest barriers, 37 stayed within 0.05 eV. The rest moved by a median of 24%, and three several-fold, mostly as the defect began in another form. At the full cutoff and with opposite finite differences, 12 hops' r²SCAN prefactors moved by 0.08 of a decade (root mean square; 20%), but the harmonic approximation itself wasn't tested. Converged again in cells eight times as large, in r²SCAN at the lower cutoff, 61 barriers moved by 0.10 eV (root mean square; 12% of their mean), and most where the defect rearranges the film widely. Nine more had saddles whose filled level lay over r²SCAN's conduction edge or within 0.3 eV of it, and at least four of those ionised. Even with their electrons kept at the defect, the nine fell by 25% on average (17% in HSE06 at those structures), and two by over 75%. ", "lab_check": "Nothing that this method gives for defects in this film has been checked against measurements. Against six measured amorphous oxides with Sn or Mg, HSE06's gaps were on average 31% too narrow, and HISS's and DD-PBE0's 12 and 15% off (root mean squares). What follows is of the same method in oxides of In, Ga and Zn alone. We found no measured barrier or rate that is known to be this defect's, so these values are unchecked. Models of films' anneals and transistors' drift that were built on like calculations have missed their tests against measurements.", "cell": {"atoms": "Sn31 Zn31 O93", "side_Å": 12.42, "film's_density_g/cm³": 6.2}, "site": "cell 4, site 118 (Sn2Zn), an O that was chosen at random, apart from its cell's others", "charges": [{"charge": "+2", "start": {"vacant_O_site_in_the_perfect_film": {"its_metals_(and_how_many_O_each_has)": "Zn at 1.87 Å (4 O), Sn at 2.03 Å (6 O), Sn at 2.07 Å (6 O)", "Bader_charge_e": -1.29, "electron's_potential_energy_over_the_mean_at_O_eV": -0.04}}, "search": "13 relaxations at neighbouring places, 27 NEBs and 27 saddles", "hops": [{"hop": "the vacancy moves", "saddles_on_the_way": 1, "film's_change": {"furthest_move": "O by 2.31 Å", "move_over_0.5_Å": "3 O and 2 Zn", "bonds_broken": "1 Sn–O and 5 Zn–O", "bonds_made": "2 Sn–O and 3 Zn–O"}, "saddle": {"its_unstable_mode_moves_most": "O", "moving_O's_metals": "Zn at 1.91 Å (4 O), Zn at 1.93 Å (4 O)", "atoms_within_3.5_Å_of_the_moving_O_xyz": "O 0.00 0.00 0.00; Zn -0.96 0.15 1.65; Zn 1.87 0.25 -0.41; O 0.04 1.84 2.18; O 2.20 -1.86 -0.18; Sn 0.69 -2.68 0.97; O -0.11 -2.90 -0.93; Sn -0.43 2.41 -2.00; Zn 1.93 1.91 1.71; O 2.27 -0.29 -2.24; O 1.58 2.40 -1.68; Sn -2.93 -0.08 -1.75; Sn 1.53 -2.25 -2.08", "imaginary_wavenumber_cm⁻¹": 152}, "end": {"metals_about_the_emptied_site": "SnZn3"}, "end_over_the_start_eV": {"r²SCAN": -0.96, "HSE06": -1.05, "DD-PBE0": -1.06, "HISS": -1.17, "HSE06, relaxed": -1.07}, "barrier_eV": {"r²SCAN": 0.65, "HSE06": 0.74, "DD-PBE0": 0.75, "HISS": 0.84, "HSE06, relaxed": 0.73}, "barrier's_range_across_methods": {"eV": 0.19, "percent_of_their_mean": 26}, "zero-point_change_eV": -0.03, "rates": {"100 °C": {"prefactor_THz": 26.0, "log10_of_the_rate_per_second": {"r²SCAN": 4.7, "HSE06": 3.4, "DD-PBE0": 3.2, "HISS": 2.1, "HSE06, relaxed": 3.5}, "range_in_decades": 2.6}, "250 °C": {"prefactor_THz": 24.0, "log10_of_the_rate_per_second": {"r²SCAN": 7.2, "HSE06": 6.3, "DD-PBE0": 6.1, "HISS": 5.3, "HSE06, relaxed": 6.3}, "range_in_decades": 1.9}, "400 °C": {"prefactor_THz": 23.0, "log10_of_the_rate_per_second": {"r²SCAN": 8.5, "HSE06": 7.8, "DD-PBE0": 7.7, "HISS": 7.1, "HSE06, relaxed": 7.9}, "range_in_decades": 1.4}}}, {"hop": "the vacancy moves", "saddles_on_the_way": 3, "at_the_highest": "a rearrangement on the way", "film's_change": {"furthest_move": "O by 2.20 Å", "move_over_0.5_Å": "8 O, 7 Zn and 3 Sn", "bonds_broken": "6 Sn–O and 8 Zn–O", "bonds_made": "4 Sn–O and 9 Zn–O"}, "saddle": {"its_unstable_mode_moves_most": "Zn", "moving_O's_metals": "Zn at 1.92 Å (4 O), Sn at 2.15 Å (6 O), Sn at 2.30 Å (6 O)", "atoms_within_3.5_Å_of_the_moving_O_xyz": "O 0.00 0.00 0.00; Zn -1.10 -1.42 -0.66; Sn 0.66 -0.17 2.04; Sn 2.04 0.18 -1.04; O 2.37 -0.08 0.93; Zn 0.90 2.43 0.31; O 0.40 1.97 1.96; O 0.73 -2.25 1.83; O 2.16 -1.79 -1.36; O 1.26 0.41 -2.86; O -1.37 -1.38 -2.64; O 2.06 2.34 -1.06", "imaginary_wavenumber_cm⁻¹": 59}, "end": {"metals_about_the_emptied_site": "Sn3"}, "end_over_the_start_eV": {"r²SCAN": -0.35, "HSE06": -0.35, "DD-PBE0": -0.34, "HISS": -0.37, "HSE06, relaxed": -0.34}, "barrier_eV": {"r²SCAN": 1.28, "HSE06": 1.42, "DD-PBE0": 1.44, "HISS": 1.59}, "barrier's_range_across_methods": {"eV": 0.31, "percent_of_their_mean": 22}, "zero-point_change_eV": -0.05, "rates": {"100 °C": {"prefactor_THz": 23.0, "log10_of_the_rate_per_second": {"r²SCAN": -3.9, "HSE06": -5.8, "DD-PBE0": -6.1, "HISS": -8.2}, "range_in_decades": 4.2}, "250 °C": {"prefactor_THz": 19.0, "log10_of_the_rate_per_second": {"r²SCAN": 1.0, "HSE06": -0.4, "DD-PBE0": -0.6, "HISS": -2.1}, "range_in_decades": 3.0}, "400 °C": {"prefactor_THz": 18.0, "log10_of_the_rate_per_second": {"r²SCAN": 3.7, "HSE06": 2.6, "DD-PBE0": 2.5, "HISS": 1.3}, "range_in_decades": 2.4}}, "notes": ["At the saddle, relaxing in HSE06 led to another structure, with a move of 0.6 Å, so that has no value."]}, {"hop": "the vacancy moves", "saddles_on_the_way": 3, "film's_change": {"furthest_move": "O by 2.48 Å", "move_over_0.5_Å": "10 O, 9 Zn and 2 Sn", "bonds_broken": "4 Sn–O and 10 Zn–O", "bonds_made": "3 Sn–O and 11 Zn–O"}, "saddle": {"its_unstable_mode_moves_most": "O", "moving_O's_metals": "Zn at 1.99 Å (4 O), Sn at 2.00 Å (5 O), Zn at 2.08 Å (4 O)", "atoms_within_3.5_Å_of_the_moving_O_xyz": "O 0.00 0.00 0.00; Zn -0.62 1.87 0.26; Sn -0.52 -0.92 -1.69; Zn 1.14 -0.60 1.63; O -1.21 -2.26 -0.30; O -0.11 1.10 -2.37; O -0.19 1.79 2.12; O -0.43 -1.57 2.30; Sn -2.14 -1.32 1.30; O 1.28 2.61 -0.19; Sn 1.80 1.82 -1.91; O 2.41 0.88 2.10; O 2.83 -1.47 0.99; Zn 2.76 -1.74 -0.93", "imaginary_wavenumber_cm⁻¹": 122}, "end": {"metals_about_the_emptied_site": "Sn2Zn"}, "end_over_the_start_eV": {"r²SCAN": -0.38, "HSE06": -0.4, "DD-PBE0": -0.39, "HISS": -0.45, "HSE06, relaxed": -0.4}, "barrier_eV": {"r²SCAN": 1.41, "HSE06": 1.5, "DD-PBE0": 1.52, "HISS": 1.65, "HSE06, relaxed": 1.5}, "barrier's_range_across_methods": {"eV": 0.24, "percent_of_their_mean": 16}, "zero-point_change_eV": -0.06, "other_saddles_that_slow_it": [{"over_r²SCAN's_highest_eV": {"r²SCAN": -0.13, "HSE06": -0.08, "DD-PBE0": -0.08, "HISS": -0.05}, "imaginary_wavenumber_cm⁻¹": 59, "zero-point_change_eV": -0.05, "prefactor_THz": {"100 °C": 23.0, "250 °C": 19.0, "400 °C": 18.0}}], "rates": {"100 °C": {"prefactor_THz": 42.0, "log10_of_the_rate_per_second": {"r²SCAN": -5.4, "HSE06": -6.7, "DD-PBE0": -7.0, "HISS": -8.8, "HSE06, relaxed": -6.7}, "range_in_decades": 3.4}, "250 °C": {"prefactor_THz": 34.0, "log10_of_the_rate_per_second": {"r²SCAN": -0.1, "HSE06": -1.1, "DD-PBE0": -1.2, "HISS": -2.6, "HSE06, relaxed": -1.1}, "range_in_decades": 2.5}, "400 °C": {"prefactor_THz": 31.0, "log10_of_the_rate_per_second": {"r²SCAN": 2.9, "HSE06": 2.1, "DD-PBE0": 1.9, "HISS": 0.9, "HSE06, relaxed": 2.1}, "range_in_decades": 2.0}}, "notes": ["Its rates count the other saddle given too, while the barrier and the prefactor beside them are those of r²SCAN's highest alone. A height over it is from single points at both saddles, as the search left them, with spin tested only at a narrow gap. Relaxed HSE06 takes HSE06's."]}]}, {"charge": "0", "start": {"vacant_O_site_in_the_perfect_film": {"its_metals_(and_how_many_O_each_has)": "Zn at 1.87 Å (4 O), Sn at 2.03 Å (6 O), Sn at 2.07 Å (6 O)", "Bader_charge_e": -1.29, "electron's_potential_energy_over_the_mean_at_O_eV": -0.04}, "trapped_electrons": {"of_the_highest_filled_level": "Zn with 3 O has 19% (and gains 0.46 e), Sn with 5 O has 15% (and gains 0.64 e)", "closest_of_those_metals": "Zn–Sn at 2.67 Å, against 3.35 in the perfect film"}}, "search": "14 relaxations at neighbouring places, 14 NEBs and 17 saddles", "ionising": "It can give electrons to the conduction band. In r²SCAN the lowest such way found has its top 1.17 eV over the start. That is only an upper bound, and has no rate, since the band lies well over its true edge at this k-point. That way is lower than any hop that was found at this charge, so in r²SCAN it would probably ionise first.", "hops": [{"hop": "the vacancy moves", "saddles_on_the_way": 1, "film's_change": {"furthest_move": "O by 2.69 Å", "move_over_0.5_Å": "1 O", "bonds_broken": "2 Sn–O and 1 Zn–O", "bonds_made": "1 Sn–O and 2 Zn–O"}, "saddle": {"its_unstable_mode_moves_most": "O", "moving_O's_metals": "Zn at 2.02 Å (4 O), Sn at 2.06 Å (5 O), Zn at 2.09 Å (5 O)", "atoms_within_3.5_Å_of_the_moving_O_xyz": "O 0.00 0.00 0.00; Zn -0.92 1.77 0.33; Sn -0.74 -0.99 -1.65; Zn 0.84 -0.62 1.82; Zn 2.00 -1.39 -0.82; O -0.50 1.10 -2.30; O -1.50 -2.25 -0.19; O 0.94 2.68 -0.11; Sn 1.41 1.72 -1.78; O -0.53 1.77 2.22; O -0.79 -1.54 2.39; O 2.49 -1.55 1.09; Sn -2.51 -1.29 1.38; O 2.10 0.88 2.17", "imaginary_wavenumber_cm⁻¹": 214}, "end": {"trapped_electrons": {"of_the_highest_filled_level": "Sn with 5 O has 22% (and gains 0.86 e), Zn with 3 O has 15% (and gains 0.26 e)", "closest_of_those_metals": "Sn–Zn at 2.85 Å, against 3.54 in the perfect film"}, "metals_about_the_emptied_site": "Sn2Zn"}, "end_over_the_start_eV": {"r²SCAN": 0.02, "HSE06": -0.03, "DD-PBE0": -0.04, "HISS": -0.11, "HSE06, relaxed": -0.03}, "barrier_eV": {"r²SCAN": 1.83, "HSE06": 2.12, "DD-PBE0": 2.23, "HISS": 2.69, "HSE06, relaxed": 2.12}, "barrier's_range_across_methods": {"eV": 0.86, "percent_of_their_mean": 39}, "zero-point_change_eV": -0.08, "rates": {"100 °C": {"prefactor_THz": 1100.0, "log10_of_the_rate_per_second": {"DD-PBE0": -15.0}}, "250 °C": {"prefactor_THz": 860.0, "log10_of_the_rate_per_second": {"DD-PBE0": -6.5}}, "400 °C": {"prefactor_THz": 770.0, "log10_of_the_rate_per_second": {"DD-PBE0": -1.8}}}, "notes": ["At the saddle, in r²SCAN, HSE06, HISS and relaxed HSE06, the highest filled level lies over the conduction edge or within 0.3 eV of it, so in a larger cell the band may take its electrons."]}, {"hop": "the vacancy moves", "saddles_on_the_way": 1, "film's_change": {"furthest_move": "O by 2.23 Å", "move_over_0.5_Å": "1 O", "bonds_broken": "2 Sn–O", "bonds_made": "2 Zn–O"}, "saddle": {"its_unstable_mode_moves_most": "O", "moving_O's_metals": "Sn at 1.95 Å (5 O), Sn at 1.97 Å (5 O)", "atoms_within_3.5_Å_of_the_moving_O_xyz": "O 0.00 0.00 0.00; Sn -1.06 -1.57 0.45; Sn 1.46 1.31 0.13; O 2.21 0.03 -1.40; O -1.71 -0.37 2.04; Sn -1.76 2.03 -0.55; O 0.79 1.99 1.88; O -0.39 -2.72 -1.12; Zn -1.22 1.48 2.35; O -2.73 -1.28 -0.56; Zn 2.14 -2.00 1.01; O 1.11 2.62 -1.37; Zn 0.33 -1.77 -2.82; O 0.45 0.11 -3.44", "imaginary_wavenumber_cm⁻¹": 265}, "end": {"trapped_electrons": {"of_the_highest_filled_level": "Sn with 4 O has 25% (and gains 0.94 e), Sn with 5 O has 6% (and gains 0.22 e)", "closest_of_those_metals": "Sn–Sn at 3.18 Å, against 3.58 in the perfect film"}, "metals_about_the_emptied_site": "Sn3"}, "end_over_the_start_eV": {"r²SCAN": 0.01, "HSE06": -0.05, "DD-PBE0": -0.06, "HISS": -0.12, "HSE06, relaxed": -0.05}, "barrier_eV": {"r²SCAN": 1.88, "HSE06": 1.96, "DD-PBE0": 2.02, "HISS": 2.22, "HSE06, relaxed": 1.95}, "barrier's_range_across_methods": {"eV": 0.35, "percent_of_their_mean": 17}, "zero-point_change_eV": -0.04, "rates": {"100 °C": {"prefactor_THz": 230.0, "log10_of_the_rate_per_second": {"HSE06": -12.1, "DD-PBE0": -12.9, "HISS": -15.6, "HSE06, relaxed": -12.0}, "range_in_decades": 3.6}, "250 °C": {"prefactor_THz": 220.0, "log10_of_the_rate_per_second": {"HSE06": -4.5, "DD-PBE0": -5.1, "HISS": -7.0, "HSE06, relaxed": -4.5}, "range_in_decades": 2.6}, "400 °C": {"prefactor_THz": 220.0, "log10_of_the_rate_per_second": {"HSE06": -0.3, "DD-PBE0": -0.7, "HISS": -2.3, "HSE06, relaxed": -0.3}, "range_in_decades": 2.0}}, "notes": ["At the saddle, in r²SCAN, the highest filled level lies over the conduction edge or within 0.3 eV of it, so in a larger cell the band may take its electrons."]}], "notes": ["The search went on past any minimum in which its electrons stayed on the same two metals, or in the same lone pair of a Sn, Sb or Ge, and counted that as its own site."]}], "note_on_the_runs": "A run of rough relaxations has up to four, with the time of all and the steps of the longest.", "run_times": ["rough r²SCAN relaxations of a search, in our DFT code, 8 runs (154 atoms): 324 to 1,046 s each on 4 vCPUs (AMD EPYC, Intel Xeon).", "rough r²SCAN bands, with their saddles and descents, in our DFT code, 41 runs (154 atoms): 175 to 3,644 s each on 4 vCPUs (AMD EPYC, Intel Xeon).", "r²SCAN saddle search and single point, in our DFT code, 6 runs (154 atoms): 197 to 733 s each on 8 vCPUs (AMD EPYC, Intel Xeon).", "single points in HSE06, DD-PBE0, HISS, with the search for lower states, in our DFT code, 7 runs (154 atoms): 639 to 1,571 s each on 16 vCPUs (AMD EPYC, Intel Xeon).", "HSE06 saddle search and single point, in our DFT code, 4 runs (154 atoms): 554 to 2,050 s each on 16 vCPUs (AMD EPYC, Intel Xeon).", "r²SCAN relaxation and single point, in our DFT code, 5 runs (154 atoms): 162 to 592 s each on 8 vCPUs (AMD EPYC, Intel Xeon).", "HSE06 relaxation and single point, in our DFT code, 4 runs (154 atoms): 365 to 432 s each on 16 vCPUs (AMD EPYC).", "the whole cell's rough r²SCAN force constants, by finite differences, in our DFT code, 7 runs (154 atoms): 137 to 183 s each on one H100.", "single points in HSE06, DD-PBE0, HISS, with the search for lower states, in our DFT code, 2 runs (154 atoms): 59 to 103 s each on one H100.", "HSE06 saddle search and single point, in our DFT code (154 atoms): 29 s on one H100.", "HSE06 relaxation and single point, in our DFT code (154 atoms): 20 s on one H100.", "single points in HSE06, DD-PBE0, HISS, with the search for lower states, in our DFT code (154 atoms): 1,417 s on 32 vCPUs (AMD EPYC).", "single points in r²SCAN, HSE06, DD-PBE0, HISS, with the search for lower states, in our DFT code, 2 runs (154 atoms): 42 to 59 s each on one H100."]}